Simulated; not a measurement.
{"title": "Diffusion of Ti through Ta₂N, as an interstitial", "series": ["Guests in Ta₂N, between the sites", "Ti in conducting nitrides, between the sites"], "method": "Plane-wave PAW DFT in our DFT code, in a neutral periodic cell of the ideal crystal, of fixed size, at 0 K, with no zero-point energy or spin–orbit coupling. The learned potential PET-OMat-S 1.0 proposed starting structures, and gives none of the values. r²SCAN relaxed them with quicker settings: a 2×2×2 k-mesh, a smearing of 0.2 eV, coarser grids, larger cores for a host's late metals, and plane waves that fade out around 390 eV. r²SCAN's energies are single points at those structures, on a 6×6×6 mesh (interpolated from a coarser one) with that cutoff at 510 eV and a search for lower electronic and magnetic states, and are extrapolated from a smearing of 0.1 eV to none. PBEsol, RPBE and optB86b-vdW gave single points on the coarse mesh, with spin only where r²SCAN has moments and with those structures stretched to each one's own lattice, and take r²SCAN's correction for the mesh. HSE06 did likewise at r²SCAN's lattice, for r²SCAN's lowest form and highest saddle alone, though a hybrid on so coarse a mesh is unreliable in a conductor. Tantalum has 13 valence electrons.", "search": "The potential found 23 forms and tried 85 paths between them. r²SCAN then made 29 relaxations, screened the saddles that could matter by single points, and made 19 climbing-image elastic bands, from bent starts. No saddle's vibrations were calculated. The search lets the guest push out a host atom that stays near, but adds no other defect to the ideal crystal. This is diffusion through the perfect lattice, while in a real film grain boundaries are often much faster.", "definitions": "The migration barrier is the highest saddle of the lowest path found on which the guest can travel without end, over the defect's lowest form. The highest saddle over the guest's own element is the solution energy plus the barrier. The guest comes from hexagonal close-packed Ti. A relaxation volume is by how much the defect would swell the crystal at a fixed shape (which the bulk modulus also assumes), and directions are on the conventional cell's three axes.", "known_errors": "Interstitials' barriers in compounds haven't been checked against measurements. In tests, a final mesh 1.6 times as dense moved 9 barriers by 0.01 eV on average (0.4% of their size, and 0.03 eV at most), and 21 vacancies' formation energies by 0.03 eV on average (1.4% of their size, and 0.13 eV at most). Cells of twice the size moved 14 barriers by 0.09 eV on average (3.0% of their size, and 0.39 eV at most), and 12 vacancies' formation energies by 0.07 eV on average (2.3% of their size, and 0.29 eV at most). VASP in our DFT code's place moved 7 barriers by 0.01 eV on average (0.3% of their size, and 0.02 eV at most), and 4 vacancies' formation energies by 0.01 eV on average (0.3% of their size, and 0.02 eV at most). The search can miss a lower path or form. Of 53 routes that a test searched again, twice as hard and with other potentials, 4 ended with a saddle or a resting form over 0.1 eV lower, and 2 with one that much higher, by up to 23% of the barrier. ", "doubts": ["Some of these results are doubtful; see the notes after them."], "host": {"name": "Ta₂N", "structure": "ε-Fe₂N type, a hexagonal metal with half its octahedral holes filled", "space_group": "P-31m (162)", "r²SCAN lattice constants, Å": [5.29, 5.29, 4.931], "r²SCAN bulk modulus, GPa": 298, "supercell": "108 sites, at least 11.67 Å from their images", "formation energy, eV per atom": {"r²SCAN": -1.03, "PBEsol": -1.06, "RPBE": -0.78, "optB86b-vdW": -1.03}, "r²SCAN mean Bader charges, e": {"Ta": 0.93, "N": -1.86}, "r²SCAN chemical potentials, in eV from the pure elements'": {"Ta-rich": {"Ta": 0.0, "N": -3.09}, "N-rich": {"Ta": -1.54, "N": 0.0}}}, "values": {"migration barrier, eV": {"r²SCAN": 1.0, "PBEsol": 0.83, "RPBE": 0.99, "optB86b-vdW": 0.83, "HSE06": 1.1}, "solution energy, eV": {"r²SCAN": 6.94, "PBEsol": 6.97, "RPBE": 6.75, "optB86b-vdW": 6.75}, "highest saddle over the guest's own element, eV": {"r²SCAN": 7.94, "PBEsol": 7.79, "RPBE": 7.74, "optB86b-vdW": 7.58}, "directions": "That barrier is for travel within the (0 0 1) plane or any equivalent.", "migration barrier in all three dimensions, eV": {"r²SCAN": 1.04, "PBEsol": 0.87, "RPBE": 1.0, "optB86b-vdW": 0.88}, "agreement": "r²SCAN, PBEsol, RPBE and optB86b-vdW put the migration barrier from 0.83 to 1.00 eV, a spread of 17% of r²SCAN's value."}, "rates": {"about": "Each is log₁₀ of a rate in s⁻¹, as ν exp(−E/kT) with that functional's energy. ν is 8.1 THz, the frequency in a sine-shaped well of the limiting hop's r²SCAN height, length and mass. That leaves out the entropy and the number of equivalent hops, which can add two or more decades, and an error of 0.1 eV is 0.75 decades at 400 °C.", "one interstitial's passages over the highest saddle": {"100 °C": {"r²SCAN": -0.6, "PBEsol": 1.8, "RPBE": -0.5, "optB86b-vdW": 1.7}, "400 °C": {"r²SCAN": 5.4, "PBEsol": 6.7, "RPBE": 5.5, "optB86b-vdW": 6.7}, "800 °C": {"r²SCAN": 8.2, "PBEsol": 9.0, "RPBE": 8.3, "optB86b-vdW": 9.0}}}, "the lowest form, in r²SCAN": {"form": "The guest lies off the sites, 1.17 Å from the nearest. Empty or shared site: N (1.2 Å from the guest). An atom of N (2.0 Å from the guest) lies off the sites, 1.98 Å from an atom of Ta.", "guest's nearest atoms' distances, Å": {"N": [1.98], "Ta": [2.16, 2.41, 2.41]}, "guest's Bader charge, e": 0.69, "guest's Bader volume, Å³": 10.4, "guest's moment, μB": 0.0, "relaxation volume, Å³": 21.1, "atoms around the guest (x y z from it, Å)": "N 0.97 -1.67 -0.41; Ta -1.08 1.87 -0.08; Ta -0.97 -2.21 0.00; Ta 2.40 -0.26 0.00; Ta 0.99 1.31 -2.35; Ta -1.63 -0.20 -2.35; Ta 1.01 1.31 2.54; Ta -1.64 -0.22 2.54; Ta 0.97 -1.69 -2.39; N -2.58 1.37 1.36; N 0.10 2.92 1.36; Ta 1.02 -1.76 2.59; Ta 1.87 2.81 0.11; Ta -3.37 -0.21 0.11; N 2.85 1.31 1.33; N -2.56 -1.81 1.33"}, "the highest saddle, in r²SCAN": {"on a hop in which": "the guest moves 0.76 Å", "guest's nearest atoms' distances, Å": {"N": [2.37, 2.37, 2.95], "Ta": [2.39, 2.39, 2.44, 2.46, 2.47, 2.49]}, "guest's Bader charge, e": 0.32, "guest's Bader volume, Å³": 10.9, "guest's moment, μB": 0.0, "relaxation volume, Å³": 16.8, "atoms around the guest (x y z from it, Å)": "N -0.04 -0.21 2.36; N -0.05 -0.21 -2.37; Ta -0.95 1.65 1.45; Ta 0.84 1.68 -1.49; Ta 1.95 -0.42 1.40; Ta -2.00 -0.39 -1.37; Ta 0.98 -1.86 -1.30; Ta -1.06 -1.84 1.29; N -0.05 2.95 0.00; N 2.67 -1.82 -0.01; N -2.75 -1.81 0.00; Ta 1.76 2.79 1.16"}, "path": {"about": "Energies here are r²SCAN's with the quicker settings, over form A, which is the lowest with the final ones. These hops can be repeated without end, and each round advances the guest by 2.65 Å along [1 0 0] on average.", "forms": {"A": {"energy, eV": 0.0, "form": "The guest lies off the sites, 1.17 Å from the nearest. Empty or shared site: N (1.2 Å from the guest). An atom of N (2.0 Å from the guest) lies off the sites, 1.98 Å from an atom of Ta."}, "B": {"energy, eV": 0.56, "form": "The guest lies off the sites, 1.52 Å from the nearest. Empty or shared site: Ta (1.5 Å from the guest). An atom of Ta (2.2 Å from the guest) lies off the sites, 2.04 Å from an atom of N."}, "C": {"energy, eV": 0.91, "form": "The guest lies off the sites, 2.13 Å from the nearest."}, "D": {"energy, eV": 0.71, "form": "The guest lies off the sites, 1.35 Å from the nearest. Empty or shared site: Ta (1.4 Å from the guest). An atom of Ta (2.2 Å from the guest) lies off the sites, 2.01 Å from an atom of N."}, "E": {"energy, eV": 0.58, "form": "The guest lies off the sites, 1.08 Å from the nearest. Empty or shared site: Ta (1.1 Å from the guest). An atom of Ta lies off the sites, 2.06 Å from the guest."}}, "hops": [{"from": "B", "to": "C", "in which": "the guest moves 0.76 Å", "top, eV": 0.93}, {"from": "C", "to": "B", "in which": "the guest moves 0.76 Å", "top, eV": 0.93}, {"from": "B", "to": "D", "in which": "an atom of Ta moves 1.15 Å", "top, eV": 0.96}, {"from": "D", "to": "E", "in which": "the guest moves 1.11 Å", "top, eV": 0.96}, {"from": "E", "to": "D", "in which": "the guest moves 1.11 Å", "top, eV": 0.96}, {"from": "D", "to": "B", "in which": "an atom of Ta moves 1.15 Å", "top, eV": 0.96}]}, "notes_on_the_results": {"doubts": ["With the quicker settings r²SCAN also found a structure 0.44 eV under the lowest interstitial, in which the defect has come apart or disordered the host. It isn't counted.", "The search stopped with hops still untried that might give a lower path."]}, "run_times": ["r²SCAN relaxation of the perfect supercell, in our DFT code (108 atoms): 62 s on 16 vCPUs (AMD EPYC).", "r²SCAN single points at the full cutoff, on the fine mesh with a search for lower electronic states, and on the coarse mesh, in our DFT code, 6 runs (108 to 109 atoms): 302 to 1,046 s each on 32 vCPUs (AMD EPYC, Intel Xeon).", "single points in PBEsol, RPBE, optB86b-vdW, in our DFT code, 2 runs (108 to 109 atoms): 112 to 1,318 s each on 8 vCPUs (AMD EPYC, Intel Xeon).", "relaxations of a reference crystal or molecule in each functional, in our DFT code, 8 runs (1 to 9 atoms): 5 to 60 s each on 8 vCPUs (AMD EPYC).", "a search for forms and paths with the learned potential PET-OMat-S 1.0, which only proposes structures (109 atoms): 2,613 s on 8 vCPUs (AMD EPYC).", "a stretch of the search for the lowest path, which is many r²SCAN relaxations and elastic bands, in our DFT code, 12 runs (109 atoms): 1,074 to 4,136 s each on 16 vCPUs (AMD EPYC, Intel Xeon).", "single points in HSE06, in our DFT code (109 atoms): 55 s on one H100."]}